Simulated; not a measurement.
{"formula": "La2W2C3", "space_group": "P2_1/c", "property": "orbital make-up of the electronic states", "method": {"name": "r²SCAN, with Löwdin's projections of the states", "program": "our DFT code", "known_error": "In our tests on 61 crystals, our DFT code and VASP agreed within 0.05 eV on a centre and 1 point on a share nine times in ten, but another choice of orbitals often changes a share by 10 to 60% of itself, and typically moves a centre by 0.1 eV, or by 0.3 for an early metal's d and 0.7 for a metal's p."}, "notes": ["Our DFT code projects the states on free atoms' orbitals, made orthogonal by Löwdin's method, and our own script averages over energy, so counts and shares are approximate.", "A shell's centre is the mean energy of the middle 80% of its filled states, over all its element's atoms, and its marks are the means around their 10% and 90% points. Its count includes its share of the bonds, so a formally empty shell has one too.", "Energies are from the Fermi level, and states are counted down to −12 eV, or −17 for La 5d, W 5d and C 2p. A shell may have gaps between its marks, so its centre is a mean and needn't be a level. Weight in a distant band can pull a mark far out, and the centre too.", "Densities of states are of both spins, and are converged to about 5%, except beside narrow peaks and in dips. Those at the Fermi level are averaged over about 0.1 eV, so beside a steep edge they take in its tail.", "The rest of the states lies in shells that aren't named, such as most elements' outer s, or in no orbital, as between the atoms. Most metals' empty p shells aren't projected on, so their neighbours' counts and shares take in part of that weight.", "The d shell of La is wide enough to take in part of the neighbours' states, so its weight in the filled states and at the Fermi level can be too high.", "The f shell of La is empty in the free atom, so its count is mixed in from other states, and its weight in the filled states and at the Fermi level depends much on the projection.", "These states are calculated without spin–orbit coupling, which would split W 5d."], "structure": {"cell": {"a": 5.991, "b": 6.784, "c": 12.257, "beta": 112.89}, "sites": [["La", "4e", 0.1547, 0.2065, 0.0934], ["La", "4e", 0.233, 0.5009, 0.8675], ["W", "4e", 0.3161, 0.7403, 0.1677], ["W", "4e", 0.3324, 0.0122, 0.879], ["C", "4e", 0.0196, 0.1408, 0.851], ["C", "4e", 0.3704, 0.6879, 0.5149], ["C", "4e", 0.4708, 0.0238, 0.7428]], "relaxed_in": "r²SCAN", "starting_structure": "a guess, made by putting other elements into another crystal's structure, and relaxing or resizing it with learned potentials"}, "values": {"filled_shells": {"La 5d": {"electrons_per_atom": 2.1, "centre_eV": null, "lower_mark_eV": null, "upper_mark_eV": -0.5}, "La 4f": {"electrons_per_atom": 0.2, "centre_eV": -1.98, "lower_mark_eV": -6.1, "upper_mark_eV": -0.2}, "W 5d": {"electrons_per_atom": 4.7, "centre_eV": -3.53, "lower_mark_eV": null, "upper_mark_eV": -0.6}, "C 2p": {"electrons_per_atom": 3.2, "centre_eV": -3.98, "lower_mark_eV": -5.7, "upper_mark_eV": -2.2}}, "states_at_the_fermi_level_per_eV_per_atom": 0.4, "mean_states_per_eV_per_atom_in_ranges_from_the_fermi_level": {"−1.5 to 0 eV": 0.45, "−0.3 to 0 eV": 0.4, "0 to 0.3 eV": 0.38, "0 to 1.5 eV": 0.53}, "shares_at_the_fermi_level_percent": {"W 5d": 44, "La 5d": 29, "C 2p": 13, "La 4f": 7, "the rest": 8}, "states_at_the_fermi_level_per_eV_per_atom_of_its_element": {"La 5d": 0.4, "La 4f": 0.099, "W 5d": 0.6, "C 2p": 0.12}}, "ground_state": {"method": "r²SCAN", "program": "our DFT code", "energy_above_hull_meV_per_atom": 0, "magnetic_order": "none"}, "notes_on_the_results": {"notes": ["Part of La 5d lies far down, among the s bands, which pull its lower mark down to −9.2 eV, and can pull its centre too, which comes out at −2.97 eV, so neither is given as a value.", "Part of W 5d lies far down, among the s bands, which pull its lower mark down to −8.5 eV, so that isn't given as a value.", "Within 1.5 eV of the Fermi level the density of states, per eV and atom and averaged over about 0.1 eV, is highest (0.89) at the upper end of that range. Within 1.5 eV of the Fermi level it is lowest (0.31) at +0.30 eV."]}, "run_times": {"this_property": ["Our DFT code, r²SCAN single point with density of states (28 atoms, 144 k-points, 660-point k-mesh for the density of states): 1.9 min on 16 vCPUs (AMD EPYC)."]}}